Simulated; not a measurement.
{"series": "Defects on a site of Si in 3C-SiC, at the charge +2", "what_changes": "the guest", "about": "These values are gathered from the members' own records, and the series may have further members that aren't given here. A pair of members is compared in the methods that have both. The methods disagree on it if two put it in opposite orders, each by more than any stated margin, and it's otherwise too close to tell if one is within that margin. Signs are counted likewise. A percentage is null where the mean size is within the margin. Agreement between methods doesn't show that they're right.", "quantities": [{"quantity": "the relaxation volume with the Fermi level tied to the conduction band's edge, in Å³", "methods_and_checks": ["Plane-wave PAW DFT, from supercells' stresses, with each method on its own lattice. Against measurements, and as a share of their mean size, HSE06 missed the volumes of 12 dopants in Si, Ge, GaAs and diamond by 20% on average, the pressure shifts of 16 levels in Si, Ge, GaAs and InP by 19%, and the traceless dipoles of 6 defects in Si and diamond by 26%, with every clear sign right. Most of those levels' shifts are largely the band's own. No other host was checked, and so no oxide or nitride."], "members": [{"member": "Mo on a site of Si", "HSE06": 4.0, "DD-r²SCAN": 4.4, "r²SCAN": 4.5}, {"member": "W on a site of Si", "HSE06": 4.7, "DD-r²SCAN": 4.9, "r²SCAN": 4.9}], "agreement": {"margin": 0.7, "all methods": {"on_each_member's_sign": {"agree": 2, "disagree": 0}, "on_each_pair's_order": {"agree": 0, "disagree": 0, "too_close_to_tell": 1}}, "DD-r²SCAN against HSE06": {"on_each_member's_sign": {"agree": 2, "disagree": 0}, "on_each_pair's_order": {"agree": 0, "disagree": 0, "too_close_to_tell": 1}, "mean_difference": 0.3, "mean_absolute_difference_as_percent_of_the_mean_size": 6.9, "mean_absolute_difference_in_changes_between_members_as_percent_of_their_mean_size": 28.6}, "r²SCAN against HSE06": {"on_each_member's_sign": {"agree": 2, "disagree": 0}, "on_each_pair's_order": {"agree": 0, "disagree": 0, "too_close_to_tell": 1}, "mean_difference": 0.35, "mean_absolute_difference_as_percent_of_the_mean_size": 8.0, "mean_absolute_difference_in_changes_between_members_as_percent_of_their_mean_size": 42.9}}}]}